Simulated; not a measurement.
{"series": "Adsorption of H2O on amorphous HfO₂, beyond DFT", "what_changes": "how the surface is ended", "about": "These values are gathered from the members' own records, and the series may have further members that aren't given here. A pair of members is compared in the methods that have both. The methods disagree on it if two put it in opposite orders, each by more than any stated margin, and it's otherwise too close to tell if one is within that margin. Signs are counted likewise. A percentage is null where the mean size is within the margin. Agreement between methods doesn't show that they're right.", "quantities": [{"quantity": "adsorption energy, in eV", "methods_and_checks": ["Plane-wave PAW DFT, with one adsorbate in a periodic slab's cell. A learned potential proposed the poses, r²SCAN+rVV10 relaxed the best, and the other functionals took its lowest structure, which they relaxed again on metals and left as it was elsewhere, so another form may be lower in them. Each value is for the lowest structure found in which the adsorbate stays whole, counted from the clean slab and the free adsorbate, and is negative for binding. A member that reacted in every start, or in effect in its lowest structure, is missing. Reactions weren't searched for and no barrier was calculated, so a member with no remark on a lower product may be only metastable too. Members can also differ in their cell, as each one's coverage shows, and unlike surfaces in their slab's thickness and in how fully they're ended. The methods beyond DFT are single points on r²SCAN+rVV10's structures. The RPA takes the whole slab and PBEsol's orbitals, and rSE adds renormalised single excitations. A CCSD(T)-corrected value is RPA+rSE's on the slab, or failing that r²SCAN+rVV10's, plus CCSD(T)'s difference from it on a capped cluster."], "members": [{"member": "amorphous HfO₂ with 6.7 F per nm²", "note": "0.8 per nm²; O bonded to the surface's Hf at 2.25 Å, hydrogen-bonded, with 1 Hf–F bond of the slab opened, reaching below the outermost atoms; counted from a metastable form of the clean slab; in r²SCAN+rVV10 its class is unchecked against measurements; in RPA+rSE its class is unchecked against measurements", "RPA+rSE": -1.26, "RPA": -1.23, "r²SCAN+rVV10": -1.36, "rev-vdW-DF2": -1.19, "RPBE-D3": -1.08, "HSE06-D3": -1.32, "ωB97M-V": -1.29}, {"member": "amorphous HfO₂ with 6.7 OH per nm²", "note": "0.8 per nm²; O bonded to the surface's Hf at 2.33 Å, hydrogen-bonded, reaching below the outermost atoms; in r²SCAN+rVV10 its class is unchecked against measurements; in RPA+rSE its class is unchecked against measurements", "RPA+rSE": -0.93, "RPA": -0.77, "r²SCAN+rVV10": -0.96, "rev-vdW-DF2": -0.8, "RPBE-D3": -0.66, "HSE06-D3": -0.85, "ωB97M-V": -0.9}], "agreement": {"margin": 0.05, "all methods": {"on_each_member's_sign": {"agree": 2, "disagree": 0}, "on_each_pair's_order": {"agree": 1, "disagree": 0}}, "RPA against RPA+rSE": {"on_each_member's_sign": {"agree": 2, "disagree": 0}, "on_each_pair's_order": {"agree": 1, "disagree": 0}, "mean_difference": 0.095, "mean_absolute_difference_as_percent_of_the_mean_size": 8.7, "mean_absolute_difference_in_changes_between_members_as_percent_of_their_mean_size": 39.4}, "r²SCAN+rVV10 against RPA+rSE": {"on_each_member's_sign": {"agree": 2, "disagree": 0}, "on_each_pair's_order": {"agree": 1, "disagree": 0}, "mean_difference": -0.065, "mean_absolute_difference_as_percent_of_the_mean_size": 5.9, "mean_absolute_difference_in_changes_between_members_as_percent_of_their_mean_size": 21.2}, "rev-vdW-DF2 against RPA+rSE": {"on_each_member's_sign": {"agree": 2, "disagree": 0}, "on_each_pair's_order": {"agree": 1, "disagree": 0}, "mean_difference": 0.1, "mean_absolute_difference_as_percent_of_the_mean_size": 9.1, "mean_absolute_difference_in_changes_between_members_as_percent_of_their_mean_size": 18.2}, "RPBE-D3 against RPA+rSE": {"on_each_member's_sign": {"agree": 2, "disagree": 0}, "on_each_pair's_order": {"agree": 1, "disagree": 0}, "mean_difference": 0.225, "mean_absolute_difference_as_percent_of_the_mean_size": 20.5, "mean_absolute_difference_in_changes_between_members_as_percent_of_their_mean_size": 27.3}, "HSE06-D3 against RPA+rSE": {"on_each_member's_sign": {"agree": 2, "disagree": 0}, "on_each_pair's_order": {"agree": 1, "disagree": 0}, "mean_difference": 0.01, "mean_absolute_difference_as_percent_of_the_mean_size": 6.4, "mean_absolute_difference_in_changes_between_members_as_percent_of_their_mean_size": 42.4}, "ωB97M-V against RPA+rSE": {"on_each_member's_sign": {"agree": 2, "disagree": 0}, "on_each_pair's_order": {"agree": 1, "disagree": 0}, "mean_difference": 0.0, "mean_absolute_difference_as_percent_of_the_mean_size": 2.7, "mean_absolute_difference_in_changes_between_members_as_percent_of_their_mean_size": 18.2}}}]}